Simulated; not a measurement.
{"film": "amorphous In–Ga–Zn oxide (In:Ga:Zn = 2:1:2)", "defect": "an added O₂ molecule", "series": "O₂ molecules in amorphous In–Ga–Zn oxide (In:Ga:Zn = 2:1:2), from site to site", "method": "Plane-wave PAW DFT in our DFT code, at the one k-point (¼, ¼, ¼) and at the film's own fixed lattice. r²SCAN found the structures, with the middle of a smooth cutoff at 330 eV in the searches and then at 540 eV. HSE06, DD-PBE0 and HISS are single points at those structures, at 510 eV. DD-PBE0 has 1/ε∞ = 0.265 of exact exchange, by the film's calculated ε∞, and HISS is a double range-separated hybrid. An even number of electrons was relaxed without spin, and then tested for a lower magnetic state in r²SCAN, but not in the hybrids. \"HSE06, relaxed\" is no single point, but has each structure converged again in HSE06. At each charge DFT relaxed starting structures about the site. Where a first round of those gave a form of the wanted sort, with an even number of electrons, a learned potential proposed more. The lowest form of that sort was taken, which needn't be the lowest in the cell. Where hops were searched, it then settled, step by step, into any lower minimum that it reaches with its charge kept, either over less than 0.2 eV or, if that minimum is no hop away, by a way no higher than its lowest hop. The film wasn't annealed about it. The two added O stay bonded: as a molecule at 0, a superoxide at −1 and a peroxide at −2. Unlike other even forms, the molecule was relaxed with spin, as a triplet, and has to keep at least 1.4 of its spin of 2 on its own atoms. Two separate added O may lie lower, and so may the charge −4, as two oxide ions. The first starts lay within about 3.5 Å of the chosen O, and were followed wherever they relaxed to. No dispersion correction was added, which would lower a molecule's energy in the film. Its turning and rattling are treated as harmonic vibrations, which is crude in a wide void. A hop moves the defect by over 1.5 Å, or changes which anions are bonded to each other. It keeps its charge all the way, and in r²SCAN has a barrier back of at least 0.15 eV. Ways on which the charge leaves for a band weren't aimed at, and don't count. A hop may only cross the void that it's in, and leaving that can take several times as much, so the lowest doesn't show how mobile it is. It starts beside its cell's widest void, so the barriers to leaving that are probably higher than those between narrower places. Only the triplet's moves to other voids were aimed at, and at most sites only to those in which the molecule has at least 1.6 of its spin. That shuts out narrow voids, and any where it shares its spin with the film's O. A way counts if it keeps 1.4 at every minimum, though it may have less at a saddle. Splitting, or bonding to the film's O as a singlet, may be easier. A hop's barrier is r²SCAN's highest saddle over the start, with no zero-point energy or correction for images. Where it has several, those within 0.1 eV of that one were tested too, and some lower ones, as where its prefactor is large. Its rate adds the waiting time over any of them that lengthens the wait by a quarter or more in some method. An untested one may still be the slowest. A rate is along that one way, and counts no time in any minimum but the start. A hop's end may fall further. A single hop may be undone, so these aren't the activation energies of diffusion. Climbing-image nudged elastic bands (NEBs) ran towards the likeliest neighbouring minima. A saddle was sought at each hump, and any that converged was relaxed down both sides, until saddles, or NEBs with no hump, joined the two ends, or a few rounds had run. The lowest hops found are given, with each sort of end in turn. Rates are from harmonic transition-state theory with quantum modes and no thermal expansion, times Skodje and Truhlar's tunnelling factor for a parabolic barrier. A prefactor is one saddle's rate divided by exp(−barrier/kT), so it includes the zero-point energy, which the barrier leaves out. Every method's rate has r²SCAN's prefactor, in which any other mode within 15 cm⁻¹ of zero counts as 15. The modes are the whole cell's, at the lower cutoff. Structures and charges are r²SCAN's. A way that was still unjoined after a few rounds of NEBs was dropped, unless those put it under every joined hop, in which case more were run. In, Ga and Zn count as bonded to O, F or N within 2.65, 2.35 and 2.5 Å, and to Cl within 0.35 more. Two anions are bonded within 2.1 Å, or 2.3 with Cl. A metal's count of O leaves out an added O₂. Its bond to O is broken or made if it passes that length by 0.15 Å on both sides.", "film's_making": "The film is modelled by 7 cubic, periodic and stoichiometric cells of 161 atoms, with no surface and no hydrogen of their own. A learned potential cooled each from a melt, at 10 K/ps from 1,900 to 700 K, at no pressure. 1 more of this film's cells was dropped for beginning to crystallise. r²SCAN relaxed the cells to zero pressure, though a cube keeps a shear stress of about 1 GPa, and aged them: it put a vacancy (neutral, and +2) or a proton at each O, or a hydride beside each metal atom, relaxed, undid that and relaxed again, and kept any form that was over 0.04 eV lower with no O–O or metal–metal bond. A wider search can still find lower ones. A sputtered or ALD film isn't made so, and its structure may differ.", "known_errors": "At 14 sites of seven such defects in two compositions, r²SCAN's search was repeated with about twice the starts and paths. Two, of F and Cl in an O's place, found lower starts and hadn't ended. Of the others' 14 lowest barriers, eight stayed within 0.05 eV, and six fell, by 3 to 23%, so a lower hop is often missed. Converged again in cells four times as large, in r²SCAN at the lower cutoff, 13 barriers moved by 0.06 eV (root mean square; 4% of their mean), and one of them by about 20%. Another, which moves 26 atoms, didn't converge there. At the same structures, 94 r²SCAN barriers, none of them O₂'s, differed in VASP by 0.05 eV (root mean square; 4% of their mean), and the oxide ion's by 9%. Against the RPA at the same structures, 131 barriers of F, Cl, N₂ and the oxide ion differed by 8% in r²SCAN, 4% in HSE06, 5% in DD-PBE0 and 14% in HISS (root mean squares, over their mean of 1.3 eV). These defects' prefactors weren't tested, and nor was the harmonic approximation.", "lab_check": "We know of no measured barrier or rate that is surely this defect's, so these values are unchecked.", "cell": {"atoms": "In28 Ga14 Zn28 O91", "side_Å": 12.76, "film's_density_g/cm³": 6.03}, "site": "cell 5, site 91, an O that was chosen beside its cell's widest void", "charges": [{"charge": "0", "start": {"it_is": "a triplet O₂ molecule", "bonds": ["O–O at 1.213 Å"], "its_anions": [{"atom": "O", "its_metals_(and_how_many_O_each_has)": "Zn at 2.36 Å (4 O)", "Bader_charge_e": -0.1, "spin": 0.86}, {"atom": "O", "its_metals_(and_how_many_O_each_has)": "none", "Bader_charge_e": -0.06, "spin": 0.9}]}, "other_charges'_lowest_forms,_with_electrons_at_the_conduction_edge": {"−1": {"away_Å": 0.3, "over_this_start,_with_that_move_but_no_barrier_eV": {"r²SCAN": -0.14, "HSE06": -0.37, "DD-PBE0": -0.73, "HISS": -0.78, "HSE06, relaxed": -0.4}}, "−2": {"away_Å": 4.0, "over_this_start,_with_that_move_but_no_barrier_eV": {"r²SCAN": -0.05, "HSE06": -0.55, "DD-PBE0": -1.28, "HISS": -1.45, "HSE06, relaxed": -0.6}}}, "search": "12 relaxations at neighbouring places, 7 NEBs and 7 saddles, some of which may be the same", "hops": [{"hop": "O₂ moves to another place", "its_move_Å": 4.0, "saddles_on_the_way": 1, "film's_change": {"furthest_move": "O by 4.17 Å", "move_over_0.5_Å": "2 O", "bonds_broken": "1 In–O"}, "saddle": {"its_unstable_mode_moves_most": "O", "bonds": ["O–O at 1.245 Å"], "its_anions": [{"atom": "O", "its_metals_(and_how_many_O_each_has)": "none", "Bader_charge_e": -0.1, "spin": 0.88}, {"atom": "O", "its_metals_(and_how_many_O_each_has)": "In at 2.41 Å (5 O)", "Bader_charge_e": -0.24, "spin": 0.67}], "moving_O's_metals": "In at 2.41 Å (5 O)", "atoms_within_3.5_Å_of_the_moving_O_xyz": "O 0.00 0.00 0.00; O -0.75 0.33 0.93; In 1.43 -1.78 0.78; O 2.49 -0.15 -0.07; Ga -2.15 -1.33 -0.17; O -2.39 0.47 -0.69; O 0.71 2.04 -1.41; Zn -1.21 1.40 -1.90; Zn 1.94 0.49 -1.80; O -0.75 -2.59 0.24; O 0.36 -1.13 2.48; Zn 0.30 2.73 0.42; O 1.02 -1.09 -2.51; O -0.04 2.24 2.20; Ga 0.48 0.66 3.05", "imaginary_wavenumber_cm⁻¹": 112}, "end": {"it_is": "a triplet O₂ molecule", "bonds": ["O–O at 1.245 Å"], "its_anions": [{"atom": "O", "its_metals_(and_how_many_O_each_has)": "In at 2.45 Å (4 O)", "Bader_charge_e": -0.22, "spin": 0.67}, {"atom": "O", "its_metals_(and_how_many_O_each_has)": "Zn at 2.32 Å (4 O)", "Bader_charge_e": -0.11, "spin": 0.87}]}, "end_over_the_start_eV": {"r²SCAN": 1.48, "HSE06": 1.56, "DD-PBE0": 1.57, "HISS": 1.58, "HSE06, relaxed": 1.51}, "barrier_eV": {"r²SCAN": 1.69, "HSE06": 1.84, "DD-PBE0": 1.86, "HISS": 1.99, "HSE06, relaxed": 1.81}, "barrier's_range_across_methods": {"eV": 0.31, "percent_of_their_mean": 17}, "zero-point_change_eV": 0.0, "rates": {"100 °C": {"prefactor_THz": 2.3, "log10_of_the_rate_per_second": {"r²SCAN": -10.4, "HSE06": -12.5, "DD-PBE0": -12.7, "HISS": -14.5, "HSE06, relaxed": -12.0}, "range_in_decades": 4.1}, "250 °C": {"prefactor_THz": 2.2, "log10_of_the_rate_per_second": {"r²SCAN": -3.9, "HSE06": -5.4, "DD-PBE0": -5.6, "HISS": -6.8, "HSE06, relaxed": -5.1}, "range_in_decades": 2.9}, "400 °C": {"prefactor_THz": 2.2, "log10_of_the_rate_per_second": {"r²SCAN": -0.3, "HSE06": -1.4, "DD-PBE0": -1.6, "HISS": -2.6, "HSE06, relaxed": -1.2}, "range_in_decades": 2.3}}}], "notes": ["In r²SCAN, HSE06, DD-PBE0, HISS and relaxed HSE06, another charge's lowest form lies under the top of every hop that was found, so it may sooner change its charge in a film that has free electrons. Doing so in place may take more."]}], "note_on_the_runs": "A run of rough relaxations has up to four, with the time of all and the steps of the longest.", "run_times": ["rough r²SCAN relaxations of a search, in our DFT code, 3 runs (163 atoms): 780 to 1,792 s each on 8 vCPUs (AMD EPYC, Intel Xeon).", "rough r²SCAN bands, with their saddles and descents, in our DFT code, 7 runs (163 atoms): 298 to 8,897 s each on 8 vCPUs (AMD EPYC, AMD EPYC 9755, Intel Xeon).", "r²SCAN saddle search and single point, in our DFT code (163 atoms): 300 s on 16 vCPUs (AMD EPYC).", "single points in HSE06, DD-PBE0, HISS, with the search for lower states, in our DFT code, 2 runs (163 atoms): 258 to 277 s each on one H100.", "HSE06 saddle search and single point, in our DFT code (163 atoms): 120 s on one H100.", "r²SCAN relaxation and single point, in our DFT code (163 atoms): 994 s on 16 vCPUs (Intel Xeon).", "HSE06 relaxation and single point, in our DFT code (163 atoms): 150 s on one H100.", "the whole cell's rough r²SCAN force constants, by finite differences, in our DFT code, 2 runs (163 atoms): 328 to 389 s each on one H100."]}